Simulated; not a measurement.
{"series": "Thermal ALD on NbSi₂(10-12) from NbCp(CO)4", "what_changes": "the co-reactant", "about": "These values are gathered from the members' own records, and the series may have further members that aren't given here. A pair of members is compared in the methods that have both. The methods disagree on it if two put it in opposite orders, each by more than any stated margin, and it's otherwise too close to tell if one is within that margin. Signs are counted likewise. A percentage is null where the mean size is within the margin. Agreement between methods doesn't show that they're right.", "quantities": [{"quantity": "the width of the film's window of self-limited growth up to 400 °C, in K (25 for each temperature in it)", "methods_and_checks": ["Our own mean-field simulations of thermal ALD on one face of the film, every 25 °C from 50 to 650 °C, with rate constants from plane-wave DFT: rev-vdW-DF2's structures and vibrations, and each functional's single points. Doses are 10 Pa of the precursor for 2 s and 100 Pa of each co-reactant for 10 s. optB88-vdW is close kin to rev-vdW-DF2, and RPBE has no dispersion, which can give a molecule a false barrier to landing. The model has only the film's own surface and buries free carbon only where a quantity says so, so it can miss the decomposition that ends a real window. It assumes that by-products never return, so that an uphill cycle can run, that a dose of Si or B limits itself, and that just one layer of a compound film can react in a cycle, and mixes freely. It also assumes that H and a co-reactant's own species don't crowd the precursor's, though in DFT's layers they do. Many windows rest on that, so a note gives rev-vdW-DF2's value with shared crowding where it differs. Each cycle has its own list of steps, whose choice can change a carbon-bearing precursor's growth hundreds of times, and decide whether there is any. A full layer can jam, since a step's products need their whole size in it, which can give a false lack of growth. Growth can be very sensitive to those sizes: making one residue 7% smaller cut one cycle's a hundredfold, and giving fragments that differ only in H their own sizes, in place of one, moved some onsets by over 200 K, in several functionals alike. Growth counts as the film's where it's near its composition, the precursor doesn't go on depositing with its residues, and no one foreign solid stays favoured, with over one atom a nm² of its foreign elements on the face, through all the doses (in unlimited growth, the precursor's) of the last cycle, or of most of the last ones where they swing. One usually is after some dose, so a real film may be impure. Growth doesn't count as self-limited where a longer dose of the precursor, or of a co-reactant with Al or Zn, was found to raise the deposit steeply, to several layers. All four functionals put every checked deposition from a halide, a carbonyl or RuO4 too far uphill, by about half of its enthalpy's mean size, so a lack of growth, or etching, may be false even where they agree. This model missed our pass mark against published processes (70% of each outcome right, and temperatures within 50 K, better than guessing their median and 75% in order). So did an earlier version, whose cases guided its changes. It ran at its own doses, on flat faces, and is fitted to no case, but wasn't built blind to any. Growth counted, self-limited or not, at any temperature that the paper tried, unless one foreign solid stayed favoured. The figures are rev-vdW-DF2's. Its new cases are too few for a pass. Of 6 processes that grew the metal, it grew it in 3, but all of those are just old cases with one more dose. In 6 that grew an oxide or a nitride, it grew no metal, but nothing else either. For 7 precursors, its temperatures of decomposition were a mean 219 K from the published ones (42% of the absolute temperature; +162 K with its sign), or 120 K (23%; +40 K) if their carbon can become graphite, against 85 K for guessing their median. Many of the published ones are only upper bounds, and one is disputed. On the old cases, which are no test of the changes, it grew the metal in 19 of the 24 that did (RPBE in 4, and rev-vdW-DF2 in 2 if every adsorbate crowds every other), and wrongly in 3 of the 11 that didn't. It was off by 78 K (16%; +58 K) in 18 lowest reported temperatures of growth, against 47 K for guessing, and by 267 K (50%; +255 K) in 8 of decomposition, or 126 K (24%; +37 K) with graphite, against 86 K. Temperatures outside 50 to 650 °C count as those ends, and without graphite 9 of the 15 precursors didn't decompose below 650 °C. Most of the processes that grew the metal burn the ligands of Ru, Rh or Ir, and none confirms the model's growth from a chloride, or of a silicide or an aluminide. The model also missed our pass mark on published processes for Co, Cu, Ni, Pt, W and four nitrides, with no silicide or aluminide among them. They were listed beforehand, but the model was then changed after runs on closely related cycles, and a few weren't calculated. In rev-vdW-DF2 it grew the metal in 13 of 15 that did (7 if every adsorbate crowds every other, and 4 in RPBE), though two of those were only a Cu precursor's own decomposition. The count stayed at 13 until more of nitrogen's steps were added, which made it 14, but that came after these results had been seen, so the gain is no test. It grew the metal in just 2 of 12 more that had been set aside as poorer tests. It grew a conducting nitride in 2 of 10 that did, and only from 450 °C. Of 28 that gave an oxide, another nitride or nothing, it wrongly grew the conductor in 11 (4 with that crowding), and nothing in 14. With O₂ or O₃ as the only co-reactant, all 12 processes of Co, Cu, Ni and W really gave oxides, but it gave the metal in 7. It was off by a mean 122 K (23% of the absolute temperature; +89 K with its sign) in 11 lowest reported temperatures of growth, most of all on the nitrides, against 79 K for guessing their median. In 11 temperatures of decomposition, many only bounds and none on Cu or Ni, it was off by 264 K (51%; +264 K), or 135 K (26%; +84 K) with graphite, against 66 K. Those figures count as 650 °C the 2 that didn't grow below that, and the 7 that didn't decompose (1 with graphite)."], "members": [{"member": "Si2Cl6 and then H2", "note": "The precursor's carbon has no sink in the model's main runs, so any that stays shuts the face, and limits the growth by assumption. A lack of deposition by the precursor alone, or a window's upper end, is therefore no sign that it's stable. In the other limit, if its carbon can also become graphite with no barrier, which may be too easy, the precursor alone first goes on depositing at 650 °C in rev-vdW-DF2. Only bare C atoms and chains become graphite, so any other fragments can jam the face, and delay that by over 100 K. Near or below the simulated amounts of Nb(Cp)* and Si*, DFT's layers rebuild the face or react, so their saturation is unsure, and a real face may go on reacting.", "rev-vdW-DF2": 0.0, "r²SCAN+rVV10": 0.0, "optB88-vdW": 0.0, "RPBE": 0.0}, {"member": "Si2H6", "note": "The precursor's carbon has no sink in the model's main runs, so any that stays shuts the face, and limits the growth by assumption. A lack of deposition by the precursor alone, or a window's upper end, is therefore no sign that it's stable. In the other limit, if its carbon can also become graphite with no barrier, which may be too easy, the precursor alone first goes on depositing at 650 °C in rev-vdW-DF2. Only bare C atoms and chains become graphite, so any other fragments can jam the face, and delay that by over 100 K. Near or below the simulated amounts of Nb(Cp)* and Si*, DFT's layers rebuild the face or react, so their saturation is unsure, and a real face may go on reacting.", "rev-vdW-DF2": 0.0, "r²SCAN+rVV10": 0.0, "optB88-vdW": 0.0, "RPBE": 0.0}, {"member": "Si3H8", "note": "The precursor's carbon has no sink in the model's main runs, so any that stays shuts the face, and limits the growth by assumption. A lack of deposition by the precursor alone, or a window's upper end, is therefore no sign that it's stable. In the other limit, if its carbon can also become graphite with no barrier, which may be too easy, the precursor alone first goes on depositing at 650 °C in rev-vdW-DF2. Only bare C atoms and chains become graphite, so any other fragments can jam the face, and delay that by over 100 K. Near or below the simulated amounts of Nb(Cp)* and Si*, DFT's layers rebuild the face or react, so their saturation is unsure, and a real face may go on reacting.", "rev-vdW-DF2": 0.0, "r²SCAN+rVV10": 0.0, "optB88-vdW": 0.0, "RPBE": 0.0}, {"member": "SiCl4 and then H2", "note": "The precursor's carbon has no sink in the model's main runs, so any that stays shuts the face, and limits the growth by assumption. A lack of deposition by the precursor alone, or a window's upper end, is therefore no sign that it's stable. In the other limit, if its carbon can also become graphite with no barrier, which may be too easy, the precursor alone first goes on depositing at 650 °C in rev-vdW-DF2. Only bare C atoms and chains become graphite, so any other fragments can jam the face, and delay that by over 100 K. Near or below the simulated amounts of Nb(Cp)* and Si*, DFT's layers rebuild the face or react, so their saturation is unsure, and a real face may go on reacting.", "rev-vdW-DF2": 0.0, "r²SCAN+rVV10": 0.0, "optB88-vdW": 0.0, "RPBE": 0.0}, {"member": "SiH2Cl2", "note": "The precursor's carbon has no sink in the model's main runs, so any that stays shuts the face, and limits the growth by assumption. A lack of deposition by the precursor alone, or a window's upper end, is therefore no sign that it's stable. In the other limit, if its carbon can also become graphite with no barrier, which may be too easy, the precursor alone first goes on depositing at 650 °C in rev-vdW-DF2. Only bare C atoms and chains become graphite, so any other fragments can jam the face, and delay that by over 100 K. Near or below the simulated amounts of Nb(Cp)*, Cl* and Si*, DFT's layers rebuild the face or react, so their saturation is unsure, and a real face may go on reacting.", "rev-vdW-DF2": 0.0, "r²SCAN+rVV10": 0.0, "optB88-vdW": 0.0, "RPBE": 0.0}, {"member": "SiH2I2", "note": "The precursor's carbon has no sink in the model's main runs, so any that stays shuts the face, and limits the growth by assumption. A lack of deposition by the precursor alone, or a window's upper end, is therefore no sign that it's stable. In the other limit, if its carbon can also become graphite with no barrier, which may be too easy, the precursor alone first goes on depositing at 650 °C in rev-vdW-DF2. Only bare C atoms and chains become graphite, so any other fragments can jam the face, and delay that by over 100 K. Near or below the simulated amounts of Nb(Cp)* and Si*, DFT's layers rebuild the face or react, so their saturation is unsure, and a real face may go on reacting.", "rev-vdW-DF2": 0.0, "r²SCAN+rVV10": 0.0, "optB88-vdW": 0.0, "RPBE": 0.0}, {"member": "SiH3CH3", "note": "The precursor's carbon has no sink in the model's main runs, so any that stays shuts the face, and limits the growth by assumption. A lack of deposition by the precursor alone, or a window's upper end, is therefore no sign that it's stable. In the other limit, if its carbon can also become graphite with no barrier, which may be too easy, the precursor alone first goes on depositing at 650 °C in rev-vdW-DF2. Only bare C atoms and chains become graphite, so any other fragments can jam the face, and delay that by over 100 K. Near or below the simulated amounts of Nb(Cp)* and Si*, DFT's layers rebuild the face or react, so their saturation is unsure, and a real face may go on reacting.", "rev-vdW-DF2": 0.0, "r²SCAN+rVV10": 0.0, "optB88-vdW": 0.0, "RPBE": 0.0}, {"member": "SiH3Cl", "note": "The precursor's carbon has no sink in the model's main runs, so any that stays shuts the face, and limits the growth by assumption. A lack of deposition by the precursor alone, or a window's upper end, is therefore no sign that it's stable. In the other limit, if its carbon can also become graphite with no barrier, which may be too easy, the precursor alone first goes on depositing at 650 °C in rev-vdW-DF2. Only bare C atoms and chains become graphite, so any other fragments can jam the face, and delay that by over 100 K. Near or below the simulated amounts of Nb(Cp)*, Si* and SiCl*, DFT's layers rebuild the face or react, so their saturation is unsure, and a real face may go on reacting.", "rev-vdW-DF2": 0.0, "r²SCAN+rVV10": 0.0, "optB88-vdW": 0.0, "RPBE": 0.0}, {"member": "SiH3N(CH3)2", "note": "The precursor's carbon has no sink in the model's main runs, so any that stays shuts the face, and limits the growth by assumption. A lack of deposition by the precursor alone, or a window's upper end, is therefore no sign that it's stable. In the other limit, if its carbon can also become graphite with no barrier, which may be too easy, the precursor alone first goes on depositing at 650 °C in rev-vdW-DF2. Only bare C atoms and chains become graphite, so any other fragments can jam the face, and delay that by over 100 K. Near or below the simulated amounts of Nb(Cp)* and Si*, DFT's layers rebuild the face or react, so their saturation is unsure, and a real face may go on reacting.", "rev-vdW-DF2": 0.0, "r²SCAN+rVV10": 0.0, "optB88-vdW": 0.0, "RPBE": 0.0}, {"member": "SiH4", "note": "The precursor's carbon has no sink in the model's main runs, so any that stays shuts the face, and limits the growth by assumption. A lack of deposition by the precursor alone, or a window's upper end, is therefore no sign that it's stable. In the other limit, if its carbon can also become graphite with no barrier, which may be too easy, the precursor alone first goes on depositing at 650 °C in rev-vdW-DF2. Only bare C atoms and chains become graphite, so any other fragments can jam the face, and delay that by over 100 K. Near or below the simulated amounts of Nb(Cp)* and Si*, DFT's layers rebuild the face or react, so their saturation is unsure, and a real face may go on reacting.", "rev-vdW-DF2": 0.0, "r²SCAN+rVV10": 0.0, "optB88-vdW": 0.0, "RPBE": 0.0}, {"member": "SiH4 and then H2", "note": "The precursor's carbon has no sink in the model's main runs, so any that stays shuts the face, and limits the growth by assumption. A lack of deposition by the precursor alone, or a window's upper end, is therefore no sign that it's stable. In the other limit, if its carbon can also become graphite with no barrier, which may be too easy, the precursor alone first goes on depositing at 650 °C in rev-vdW-DF2. Only bare C atoms and chains become graphite, so any other fragments can jam the face, and delay that by over 100 K. Near or below the simulated amounts of Nb(Cp)* and Si*, DFT's layers rebuild the face or react, so their saturation is unsure, and a real face may go on reacting.", "rev-vdW-DF2": 0.0, "r²SCAN+rVV10": 0.0, "optB88-vdW": 0.0, "RPBE": 0.0}, {"member": "SiHCl3 and then H2", "note": "The precursor's carbon has no sink in the model's main runs, so any that stays shuts the face, and limits the growth by assumption. A lack of deposition by the precursor alone, or a window's upper end, is therefore no sign that it's stable. In the other limit, if its carbon can also become graphite with no barrier, which may be too easy, the precursor alone first goes on depositing at 650 °C in rev-vdW-DF2. Only bare C atoms and chains become graphite, so any other fragments can jam the face, and delay that by over 100 K. Near or below the simulated amounts of Nb(Cp)*, Cl* and Si*, DFT's layers rebuild the face or react, so their saturation is unsure, and a real face may go on reacting.", "rev-vdW-DF2": 0.0, "r²SCAN+rVV10": 0.0, "optB88-vdW": 0.0, "RPBE": 0.0}], "agreement": {"margin": 25.0, "all methods but RPBE": {"on_each_member's_sign": {"agree": 0, "disagree": 0, "too_close_to_tell": 12}, "on_each_pair's_order": {"agree": 0, "disagree": 0, "too_close_to_tell": 66}}, "all methods": {"on_each_member's_sign": {"agree": 0, "disagree": 0, "too_close_to_tell": 12}, "on_each_pair's_order": {"agree": 0, "disagree": 0, "too_close_to_tell": 66}}, "r²SCAN+rVV10 against rev-vdW-DF2": {"on_each_member's_sign": {"agree": 0, "disagree": 0, "too_close_to_tell": 12}, "on_each_pair's_order": {"agree": 0, "disagree": 0, "too_close_to_tell": 66}, "mean_difference": 0.0, "mean_absolute_difference_as_percent_of_the_mean_size": null, "mean_absolute_difference_in_changes_between_members_as_percent_of_their_mean_size": null}, "optB88-vdW against rev-vdW-DF2": {"on_each_member's_sign": {"agree": 0, "disagree": 0, "too_close_to_tell": 12}, "on_each_pair's_order": {"agree": 0, "disagree": 0, "too_close_to_tell": 66}, "mean_difference": 0.0, "mean_absolute_difference_as_percent_of_the_mean_size": null, "mean_absolute_difference_in_changes_between_members_as_percent_of_their_mean_size": null}, "RPBE against rev-vdW-DF2": {"on_each_member's_sign": {"agree": 0, "disagree": 0, "too_close_to_tell": 12}, "on_each_pair's_order": {"agree": 0, "disagree": 0, "too_close_to_tell": 66}, "mean_difference": 0.0, "mean_absolute_difference_as_percent_of_the_mean_size": null, "mean_absolute_difference_in_changes_between_members_as_percent_of_their_mean_size": null}}}]}